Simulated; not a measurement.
{"material": "C2/m Pt₃Si(10-1) on I-42d CuGaSe₂(110)", "family": "metals on semiconductors and insulators", "design": {"substrate": "CuGaSe2", "film": "Pt3Si", "fit": 1}, "method": "One abrupt interface between two stoichiometric slabs in vacuum, at 0 K, with the film strained to the substrate. Indices are on the axes of each space group's standard setting. Each crystal was relaxed beforehand in r²SCAN+rVV10 in VASP. The learned potential PET-MAD ranked its faces and endings, and with D3 chose the arrangement, and but for magnetic metals and some other magnets set the film's thinning and inner displacements and each slab's far face, which DFT holds as they are. r²SCAN+rVV10 in our DFT code (PAW, 480 eV, dipole correction) relaxed up to 6 Å on each side of the interface, and the same atoms of each slab alone, for up to three pairs of endings. The values are those of the pair with the highest work of separation less the cost of its two cuts, which is the potential's less what the bare slabs gain in DFT. Band edges are those of the unstrained bulk crystals in HSE06, plus any spin–orbit shift from r²SCAN in VASP, lined up by the atoms' potentials in each slab's middle, and followed to the interface along any field there.", "check_against_measurements": {"summary": "The barriers were compared with published measurements on 249 pairs, whatever face was measured and with a pair's two barriers related by its measured gap, and were 0.45 eV off for electrons and 0.53 for holes (root mean square), with the largest misses on wide gaps. Their differences between two substrates under one metal beat predicting none, though for electrons only narrowly without the gaps of over 5 eV, but those between two metals on one substrate didn't: they were 0.44 eV off against 0.38, though 70% of those measured at 0.2 eV or more had the right sign. The works were compared with those of 62 pairs, mostly from liquid drops on ceramics or glass and then raised by 28% (the median by which the solid metals' calculated surface energies exceed their liquids' measured surface tensions), and were 0.76 J/m² too high on average, most of all on nitrides, SiC and diamond, and their differences were worse than predicting none (1.04 against 0.54 J/m²). The dipole is unchecked. Where two metals' barriers were calculated to differ by 0.65 eV or more, the measured difference was typically a third of that, so a ranking of metals is the calculation's, and may not hold in real contacts. The 25 electron barriers that were calculated at 0.6 eV or less, with 1.5 eV or more for holes, were 0.5 eV too low on average. About a fifth of the library was added after this comparison: most of its magnets, ordered alloys and semimetals, every crystal of over 24 atoms, and those with Pr, Nd or a noble gas. Eleven electron barriers with those metals, seven of them Cr's, were then 0.77 eV off, or 0.43 without Cr on BN, which was 2.2 eV too low. Three more were stopped unfinished.", "properties": {"electron barrier": {"bar": "missed, with an error in a change of substrate of 0.63 eV, against a bar of 0.40 and 1.31 for predicting no change", "least_change_taken_as_resolved": "0.65 eV"}, "hole barrier": {"bar": "missed, with an error in a change of substrate of 0.80 eV, against a bar of 0.40 and 1.71 for predicting no change", "least_change_taken_as_resolved": "0.8 eV"}}, "failed": {"a barrier's change between two metals on one substrate": "an error of 0.44 eV, against a bar of 0.40 and 0.38 for predicting no change", "work of separation": "an error in a change of 1.04 J/m², against a bar of 0.45 and 0.54 for predicting no change"}}, "known_limit": "Against measurements of liquid metals on crystals with a gap, this method's works of separation did worse than predicting no change. They are those of ideal, clean faces, and can be many times the measured ones, above all on diamond, SiC and nitrides. Our DFT code often warns that a k-mesh, which is shifted off Γ, lacks the crystal's symmetry. For 107 bulk crystals with that warning, the HSE06 gaps were within 0.1 eV of VASP's. Its effect on the slabs is untested.", "warnings": ["Nothing tests how far the two crystals would react in time, or whether this interface could be grown. Other faces, endings or oxygen contents can give very different values."], "substrate": {"formula": "CuGaSe2", "space_group": "I-42d", "lattice_lengths_A": [5.594, 5.594, 11.04], "face": "(110)", "cells_in_the_ending": 1, "outer_planes_before_relaxing": "CuGaSe₂, CuGaSe₂ at 2.0 Å", "on_the_relaxed_bare_face": "each element's outermost atom lies at a depth of 0.0 Å for Se, 0.9 Å for Ga and 0.9 Å for Cu", "hse06_gap_eV": 1.36, "r2scan_rvv10_gap_without_spin_orbit_coupling_eV": 0.59, "spin_orbit_coupling_included": true, "bare_ionisation_energy_eV": 5.6, "bare_electron_affinity_eV": 4.23}, "film": {"formula": "Pt3Si", "space_group": "C2/m", "lattice_lengths_A": [7.682, 7.844, 5.382], "face": "(10-1)", "cells_in_the_ending": 1, "outer_planes_before_relaxing": "Si, Pt at 0.3 Å, Pt₄ at 1.1 Å, Pt at 1.9 Å", "on_the_relaxed_bare_face": "each element's outermost atom lies at a depth of 0.0 Å for Si and 0.4 Å for Pt", "note": "The lattice lengths are the unstrained crystal's, and the bare levels the strained film's.", "bare_work_function_eV": 5.21}, "fit": "2 cells of Pt₃Si(10-1) on 2 of CuGaSe₂(110), with [010] along [1-10], in 87.3 Å² and 176 atoms; the film is strained by +0.9% and −1.7% in the plane and +0.5% along its normal", "values": {"electron_barrier_eV": 0.64, "hole_barrier_eV": 0.73, "work_of_separation_J_per_m2": 1.37, "shortest_distance_across_A": 2.3, "interface_dipole_eV": 0.34}, "standard_errors": {}, "definitions": {"electron_barrier_eV": "The substrate's conduction edge less the Fermi level.", "hole_barrier_eV": "The Fermi level less the substrate's valence edge.", "work_of_separation_J_per_m2": "The energy to part the interface into two relaxed slabs, with the film still strained.", "shortest_distance_across_A": "The shortest distance between an atom of the substrate and one of the film.", "interface_dipole_eV": "How far joining raises the film's levels against the substrate's, from where a common vacuum level puts them."}, "search": ["the learned potential PET-MAD, with D3's dispersion, relaxed 32 placings, and has a work of separation of 1.47 J/m² for this one", "CuGaSe₂ ends, before relaxing and in one cell of its face, in CuGaSe₂, CuGaSe₂ at 2.0 Å", "Pt₃Si ends, before relaxing and in one cell of its face, in Si, Pt at 0.3 Å, Pt₄ at 1.1 Å, Pt at 1.9 Å"], "other_endings": [], "bonding": "shortest distance across 2.30 Å (Si–Se, the film's atom first); contacts within 1.17 times their covalent radii and 0.7 Å of both atoms' shortest: Si–Se 2.3 per nm² at 2.30–2.33 Å, Pt–Ga 6.9 per nm² at 2.51–2.80 Å, Pt–Se 2.3 per nm² at 2.56–2.62 Å, Pt–Cu 6.9 per nm² at 2.58–2.79 Å", "structure": {"cell_A": [[4.608, 6.431, 0.0], [-8.974, 6.431, 0.0], [0.0, 0.0, 50.4]], "symbols": "Se Cu Ga Se Se Cu Ga Se Se Cu Ga Se Se Cu Ga Se Se Cu Ga Se Se Cu Ga Se Se Cu Ga Se Se Cu Ga Se Se Cu Ga Se Se Cu Ga Se Se Cu Ga Se Se Cu Ga Se Se Cu Ga Se Se Cu Ga Se Se Cu Ga Se Se Cu Ga Se Se Cu Ga Se Se Cu Ga Se Se Cu Ga Se Se Cu Ga Se Se Cu Ga Se Se Cu Ga Se Se Cu Ga Se Se Cu Ga Se Si Pt Pt Pt Pt Pt Pt Si Si Pt Pt Pt Pt Pt Pt Si Si Pt Pt Pt Pt Pt Pt Si Si Pt Pt Pt Pt Pt Pt Si Si Pt Pt Pt Pt Pt Pt Si Si Pt Pt Pt Pt Pt Pt Si Si Pt Pt Pt Pt Pt Pt Si Si Pt Pt Pt Pt Pt Pt Si Si Pt Pt Pt Pt Pt Pt Si Si Pt Pt Pt Pt Pt Pt Si", "substrate_atoms": 96, "positions_from_the_learned_potential_A": [[-1.15, 5.7, 7.35], [-3.68, 9.84, 7.96], [-5.9, 6.82, 7.93], [-5.58, 8.9, 7.01], [0.1, 2.42, 9.37], [-6.47, 9.46, 9.15], [-2.25, 6.43, 9.35], [2.31, 5.52, 9.36], [-5.54, 8.83, 11.3], [-5.59, 6.42, 11.31], [-3.25, 9.66, 11.32], [-1.07, 5.65, 11.34], [2.34, 5.64, 13.28], [-2.18, 6.43, 13.3], [2.3, 3.22, 13.3], [0.02, 2.4, 13.32], [-1.07, 5.61, 15.26], [-3.27, 9.65, 15.28], [-5.58, 6.43, 15.28], [-5.54, 8.85, 15.29], [0.04, 2.42, 17.24], [2.3, 3.22, 17.26], [-2.18, 6.43, 17.26], [2.33, 5.61, 17.27], [-5.56, 8.83, 19.22], [-5.58, 6.43, 19.23], [-3.27, 9.65, 19.23], [-1.05, 5.64, 19.25], [2.34, 5.64, 21.2], [-2.18, 6.43, 21.21], [2.3, 3.22, 21.21], [0.02, 2.4, 21.23], [-1.07, 5.61, 23.17], [-3.27, 9.65, 23.19], [-5.58, 6.43, 23.19], [-5.54, 8.85, 23.2], [0.08, 2.42, 25.1], [-6.61, 9.59, 25.24], [-2.18, 6.42, 25.19], [2.36, 5.57, 25.12], [-5.56, 8.79, 27.23], [-5.55, 6.42, 27.12], [-3.37, 9.7, 26.97], [-1.11, 5.62, 27.22], [2.43, 5.63, 28.69], [-0.04, 0.07, 29.33], [-6.47, 9.67, 29.41], [0.05, 2.57, 29.12], [-7.94, 5.7, 7.35], [-1.49, 3.41, 7.96], [0.89, 6.82, 7.93], [-3.4, 2.47, 7.01], [-2.09, 8.85, 9.37], [0.32, 9.46, 9.15], [4.54, 6.43, 9.35], [-4.49, 5.52, 9.36], [1.25, 8.83, 11.3], [1.21, 6.42, 11.31], [-1.07, 3.23, 11.32], [-7.86, 5.65, 11.34], [-4.45, 5.64, 13.28], [-0.0, 0.0, 13.3], [0.12, 9.65, 13.3], [-2.16, 8.83, 13.32], [-3.25, 12.05, 15.26], [-1.09, 3.22, 15.28], [1.21, 6.43, 15.28], [-3.36, 2.42, 15.29], [-2.14, 8.85, 17.24], [-4.49, 3.22, 17.26], [-0.0, 0.0, 17.26], [-4.47, 5.61, 17.27], [1.23, 8.83, 19.22], [1.21, 6.43, 19.23], [-1.09, 3.22, 19.23], [-7.84, 5.64, 19.25], [-4.45, 5.64, 21.2], [-0.0, 0.0, 21.21], [-4.49, 3.22, 21.21], [-2.16, 8.83, 21.23], [-3.25, 12.05, 23.17], [-1.09, 3.22, 23.19], [1.21, 6.43, 23.19], [-3.36, 2.42, 23.2], [-2.12, 8.85, 25.09], [0.15, 9.62, 25.2], [-8.94, 6.44, 25.2], [-4.45, 5.59, 25.17], [1.26, 8.82, 27.14], [1.09, 6.47, 26.92], [-1.08, 3.17, 27.08], [-7.83, 5.67, 27.25], [-4.61, 5.55, 29.23], [-2.26, 6.45, 29.28], [-4.21, 3.1, 29.36], [-2.01, 8.76, 28.72], [-5.4, 11.24, 43.39], [-0.91, 3.15, 43.03], [1.24, 8.32, 42.47], [-0.5, 5.89, 42.47], [1.56, 4.04, 42.5], [3.65, 6.96, 42.5], [-7.41, 7.82, 41.66], [1.63, 6.2, 41.43], [-1.07, 3.27, 40.83], [-5.43, 11.26, 40.54], [1.09, 3.5, 39.78], [-0.59, 1.15, 39.77], [-3.06, 2.48, 39.73], [-0.96, 5.41, 39.73], [1.58, 6.24, 39.06], [-7.47, 7.86, 38.63], [-5.47, 11.29, 38.21], [-1.04, 3.25, 37.86], [1.11, 8.36, 37.07], [-0.56, 5.98, 37.07], [1.49, 4.1, 37.07], [3.54, 7.02, 37.07], [-7.51, 7.88, 36.29], [1.53, 6.27, 35.93], [-1.14, 3.28, 35.5], [3.45, 4.9, 35.1], [0.99, 3.54, 34.43], [-0.68, 1.21, 34.39], [-3.15, 2.48, 34.37], [-1.0, 5.45, 34.41], [1.48, 6.29, 33.58], [-7.49, 7.88, 33.35], [3.46, 4.86, 32.73], [-1.17, 3.33, 32.55], [-3.43, 11.61, 31.59], [-5.14, 9.21, 31.5], [1.4, 4.11, 31.74], [3.52, 7.04, 31.71], [-7.55, 7.85, 31.06], [1.53, 6.23, 30.72], [-0.92, 8.03, 43.39], [-5.4, 6.37, 43.03], [-3.25, 11.53, 42.47], [-4.99, 9.1, 42.47], [-2.93, 7.26, 42.5], [-0.84, 10.18, 42.5], [-2.93, 4.6, 41.66], [-2.86, 9.42, 41.43], [-5.56, 6.48, 40.83], [-0.94, 8.04, 40.54], [-3.4, 6.71, 39.78], [-5.08, 4.37, 39.77], [-7.55, 5.7, 39.73], [-5.45, 8.62, 39.73], [-2.9, 9.45, 39.06], [-2.98, 4.64, 38.63], [-0.98, 8.07, 38.21], [-5.53, 6.46, 37.86], [-3.38, 11.58, 37.07], [-5.05, 9.19, 37.07], [-3.0, 7.32, 37.07], [-0.94, 10.23, 37.07], [-3.02, 4.66, 36.29], [-2.95, 9.48, 35.93], [-5.59, 6.53, 35.5], [-1.05, 8.11, 35.09], [-3.48, 6.78, 34.4], [-5.16, 4.43, 34.41], [-7.61, 5.72, 34.4], [-5.48, 8.7, 34.37], [-2.99, 9.53, 33.57], [-3.01, 4.66, 33.35], [-1.01, 8.15, 32.71], [-5.63, 6.56, 32.56], [1.08, 8.41, 31.49], [-0.63, 6.04, 31.6], [-3.05, 7.35, 31.7], [-0.96, 10.33, 31.69], [-2.98, 4.71, 31.05], [-2.93, 9.49, 30.73]], "relaxed_positions_A": [[-1.15, 5.7, 7.35], [-3.68, 9.84, 7.96], [-5.9, 6.82, 7.93], [-5.58, 8.9, 7.01], [0.1, 2.42, 9.37], [-6.47, 9.46, 9.15], [-2.25, 6.43, 9.35], [2.31, 5.52, 9.36], [-5.54, 8.83, 11.3], [-5.59, 6.42, 11.31], [-3.25, 9.66, 11.32], [-1.07, 5.65, 11.34], [2.34, 5.64, 13.28], [-2.18, 6.43, 13.3], [2.3, 3.22, 13.3], [0.02, 2.4, 13.32], [-1.07, 5.61, 15.26], [-3.27, 9.65, 15.28], [-5.58, 6.43, 15.28], [-5.54, 8.85, 15.29], [0.04, 2.42, 17.24], [2.3, 3.22, 17.26], [-2.18, 6.43, 17.26], [2.33, 5.61, 17.27], [-5.56, 8.83, 19.22], [-5.58, 6.43, 19.23], [-3.27, 9.65, 19.23], [-1.05, 5.64, 19.25], [2.34, 5.64, 21.2], [-2.18, 6.43, 21.21], [2.3, 3.22, 21.21], [0.02, 2.4, 21.23], [-1.07, 5.61, 23.17], [-3.27, 9.65, 23.19], [-5.58, 6.43, 23.19], [-5.54, 8.85, 23.2], [0.07, 2.44, 25.11], [-6.63, 9.61, 25.23], [-2.18, 6.42, 25.2], [2.36, 5.58, 25.12], [-5.58, 8.82, 27.24], [-5.56, 6.46, 27.11], [-3.38, 9.71, 26.95], [-1.1, 5.63, 27.22], [2.41, 5.64, 28.69], [-0.03, 0.03, 29.36], [-6.48, 9.68, 29.45], [0.05, 2.57, 29.12], [-7.94, 5.7, 7.35], [-1.49, 3.41, 7.96], [0.89, 6.82, 7.93], [-3.4, 2.47, 7.01], [-2.09, 8.85, 9.37], [0.32, 9.46, 9.15], [4.54, 6.43, 9.35], [-4.49, 5.52, 9.36], [1.25, 8.83, 11.3], [1.21, 6.42, 11.31], [-1.07, 3.23, 11.32], [-7.86, 5.65, 11.34], [-4.45, 5.64, 13.28], [0.0, 0.0, 13.3], [0.12, 9.65, 13.3], [-2.16, 8.83, 13.32], [-3.25, 12.05, 15.26], [-1.09, 3.22, 15.28], [1.21, 6.43, 15.28], [-3.36, 2.42, 15.29], [-2.14, 8.85, 17.24], [-4.49, 3.22, 17.26], [0.0, 0.0, 17.26], [-4.47, 5.61, 17.27], [1.23, 8.83, 19.22], [1.21, 6.43, 19.23], [-1.09, 3.22, 19.23], [-7.84, 5.64, 19.25], [-4.45, 5.64, 21.2], [0.0, 0.0, 21.21], [-4.49, 3.22, 21.21], [-2.16, 8.83, 21.23], [-3.25, 12.05, 23.17], [-1.09, 3.22, 23.19], [1.21, 6.43, 23.19], [-3.36, 2.42, 23.2], [-2.12, 8.86, 25.08], [0.13, 9.64, 25.2], [-8.94, 6.45, 25.19], [-4.46, 5.6, 25.18], [1.23, 8.84, 27.16], [1.09, 6.49, 26.92], [-1.09, 3.18, 27.09], [-7.84, 5.69, 27.24], [-4.56, 5.57, 29.19], [-2.21, 6.46, 29.32], [-4.22, 3.11, 29.4], [-2.02, 8.77, 28.73], [-5.36, 11.2, 43.4], [-0.87, 3.11, 43.04], [1.28, 8.28, 42.47], [-0.46, 5.85, 42.47], [1.6, 4.01, 42.51], [3.69, 6.92, 42.5], [-7.37, 7.78, 41.67], [1.67, 6.16, 41.44], [-1.03, 3.23, 40.83], [-5.39, 11.22, 40.55], [1.13, 3.46, 39.78], [-0.55, 1.12, 39.78], [-3.02, 2.44, 39.74], [-0.92, 5.37, 39.74], [1.62, 6.2, 39.06], [-7.43, 7.82, 38.64], [-5.43, 11.25, 38.22], [-1.0, 3.21, 37.86], [1.15, 8.32, 37.08], [-0.52, 5.94, 37.08], [1.53, 4.07, 37.08], [3.59, 6.98, 37.08], [-7.47, 7.84, 36.3], [1.58, 6.22, 35.94], [-1.1, 3.25, 35.51], [3.49, 4.87, 35.12], [1.02, 3.52, 34.44], [-0.66, 1.18, 34.39], [-3.13, 2.47, 34.37], [-0.99, 5.42, 34.4], [1.49, 6.29, 33.6], [-7.48, 7.87, 33.35], [3.47, 4.87, 32.75], [-1.17, 3.31, 32.54], [-3.41, 11.63, 31.58], [-5.14, 9.22, 31.54], [1.4, 4.11, 31.76], [3.51, 7.03, 31.7], [-7.57, 7.86, 31.06], [1.51, 6.24, 30.72], [-0.88, 7.99, 43.4], [-5.36, 6.33, 43.04], [-3.2, 11.5, 42.47], [-4.95, 9.06, 42.47], [-2.89, 7.22, 42.51], [-0.8, 10.14, 42.5], [-2.89, 4.56, 41.67], [-2.82, 9.38, 41.44], [-5.52, 6.45, 40.83], [-0.9, 8.01, 40.55], [-3.36, 6.67, 39.78], [-5.04, 4.33, 39.78], [-7.51, 5.66, 39.74], [-5.41, 8.58, 39.74], [-2.86, 9.41, 39.06], [-2.94, 4.6, 38.64], [-0.94, 8.03, 38.22], [-5.49, 6.42, 37.86], [-3.34, 11.54, 37.08], [-5.01, 9.15, 37.08], [-2.96, 7.28, 37.08], [-0.9, 10.2, 37.08], [-2.98, 4.62, 36.3], [-2.91, 9.44, 35.94], [-5.56, 6.5, 35.51], [-1.01, 8.07, 35.11], [-3.45, 6.75, 34.4], [-5.14, 4.41, 34.43], [-7.58, 5.71, 34.39], [-5.47, 8.68, 34.38], [-3.0, 9.52, 33.59], [-3.02, 4.64, 33.36], [-1.01, 8.11, 32.74], [-5.62, 6.54, 32.56], [1.08, 8.4, 31.53], [-0.64, 6.02, 31.6], [-3.05, 7.36, 31.7], [-0.96, 10.29, 31.73], [-3.03, 4.74, 31.06], [-2.95, 9.5, 30.74]], "largest_force_eV_per_A": 0.017}, "run_times": ["structure search with the learned potential PET-MAD and D3 (176 atoms): 362 s on 16 vCPUs (AMD EPYC).", "r²SCAN+rVV10 potentials and edges of a bulk crystal in our DFT code (8 atoms): 7 s on 16 vCPUs (AMD EPYC).", "HSE06 band edges of a bulk crystal in our DFT code (8 atoms): 14 s on 16 vCPUs (AMD EPYC).", "r²SCAN+rVV10 relaxation of a slab in our DFT code, 3 runs (80 to 176 atoms): 52 to 1,094 s each on 16 vCPUs (AMD EPYC).", "r²SCAN+rVV10 single point of a slab in our DFT code (176 atoms): 408 s on 60 vCPUs (AMD EPYC).", "r²SCAN+rVV10 single point of a slab in our DFT code, 2 runs (80 to 96 atoms): 136 to 280 s each on 16 vCPUs (AMD EPYC)."]}